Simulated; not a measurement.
{"what": "One Ar atom of 50 eV hits Mo(110), with half a layer of O in threefold hollows (2×1), at 75° from the normal, as an ion from a plasma would", "aimed_at": "point 1 of an evenly scattered sequence, travelling at 198° from the x axis", "series": "Other records change one of the energy, the projectile, the angle, the aim and the surface.", "method": "Born–Oppenheimer dynamics on r²SCAN forces from plane-wave PAW DFT in VASP, at a cutoff of 400 eV, with the PAW files Mo_sv_GW, O_GW_new and Ar_GW, the Γ point, Gaussian smearing of 0.2 eV and no dipole correction. Our script moved the atoms by velocity Verlet, with a varying time step. The slab was relaxed in r²SCAN, to forces of 0.03 eV/Å, and starts at rest, with no thermal or zero-point motion. The Ar arrives as a neutral atom with 50 eV far from the surface, and stands for an ion that has been neutralised on its way in. The atoms at the slab's back are on weak springs, with friction and a mass of at least 16 daltons, so that they take up the shock as a deep solid would. Atoms over 5.4 Å to the side of the first contact have a weaker friction, which takes up what would have spread sideways, unless the projectile has touched them or they're off their sites. Spin-polarised states are tried as atoms come loose, but only for H and for those with two or more unpaired electrons when free, and not always for fast ones, which can be taken out from 1 Å beyond a bond's length. If a trial's state is lower, and the atom or group that gains the moment is loose, that gets the difference back as motion, having been pulled back by too high a state. Otherwise the difference is lost. Whatever comes clear of the slab is taken out of the cell, and its energy is corrected for the rest of its way by calculating it and the slab apart. The run ends 60 fs after the last atom had 1 eV or was on its way out, or at a limit of time or steps. It goes on for up to 510 fs after the hardest collision while a halogen, or a projectile heavier than He, is driven in and most of the energy is potential, since it may then rebound. If a bond has changed, an atom other than H is over 2 Å from its place, or the slab has gained or lost an atom, it's then relaxed with its back held, which is a sudden quench.", "surface": "The slab was cut from the bulk crystal, with 4 atomic layers. The lowest 2 are held at the bulk's places. The pattern of O is borrowed from W(110). For this impact it was repeated sideways, to 1.62 times the area and thickened by 2.2 Å of its crystal. The cell is Mo₁₃₀O₁₃, over 182 Å², and 10.0 Å thick. Here only 26 atoms count as its back, and the rest are free.", "known_errors": "This is one trajectory, and no yield or mean. The first collision changes smoothly with the aim and the energy, but what leaves and what damage stays can change wholly with a shift of a few tenths of an Å, as a real surface's vibrations would bring. The surface is undamaged, where one under a plasma is soon disordered. The electrons stay in their ground state, so an ion's neutralisation energy and any heating of the electrons are left out. The usual cells' sizes and frictions were tested with the learned potential NEP89 and a ZBL repulsion, on 780 impacts of Ar at 25 to 75 eV on 13 surfaces, against cells of about 800 to 1,500 atoms, which for the amorphous ones were wider but no deeper. The projectile's fate was the same in 97%, and the energy that it kept differed by a mean 0.4% of the impact's. Where either cell lost an atom off its top, both lost as many in about 70%. The counts of broken bonds differed by 28% of their mean. This sort of impact hasn't been checked against measurements.", "depths": "Depths count down from the host's top, which is the highest atom of its own elements in the slab at rest, outside any loose molecule, and are negative above that. Bonds are judged by distance.", "first_atoms_near_the_line_of_flight_in_r²SCAN": [{"atom": "O", "depth_Å": -1.12, "off_the_line_by_Å": 1.74, "bonded_to": "3 Mo", "its_shortest_bond_Å": 2.03, "Bader_charge_e": -1.08}, {"atom": "O", "depth_Å": -1.12, "off_the_line_by_Å": 1.92, "bonded_to": "3 Mo", "its_shortest_bond_Å": 2.03, "Bader_charge_e": -1.08}, {"atom": "Mo", "depth_Å": 0.0, "off_the_line_by_Å": 1.53, "bonded_to": "10 Mo and 2 O", "its_shortest_bond_Å": 2.04, "Bader_charge_e": 0.61}, {"atom": "O", "depth_Å": -1.12, "off_the_line_by_Å": 0.47, "bonded_to": "3 Mo", "its_shortest_bond_Å": 2.03, "Bader_charge_e": -1.08}], "outcome_in_r²SCAN": "The Ar is reflected, and keeps 38.74 eV (77.5% of its energy). Nothing else leaves within 226 fs. Once relaxed, atoms of the slab that have moved by over 1 Å: 1 O (it began 1.1 Å above the host's top). The furthest move is 2.53 Å. Bonds between its remaining atoms that are broken: 2 Mo–O. New ones: 2 Mo–O (2.05 to 2.06 Å).", "the_trajectory_in_r²SCAN": {"fs": 226, "steps": 180, "the_projectile's_greatest_depth_Å": -2.36, "its_closest_approaches_Å": {"Mo": 2.58, "O": 1.66}, "what_came_clear": [{"what": "Ar", "through": "the top", "clear_after_fs": 128, "kinetic_energy_far_away_eV": 38.74, "degrees_from_the_normal": 70, "turned_by_degrees": 35, "cost_of_the_rest_of_its_way_when_taken_out_eV": 0.02}], "greatest_kinetic_energy_of_one_of_the_slab's_atoms_eV": {"Mo": {"in_the_trajectory": 2.13, "from_a_head-on_collision_of_two_free_atoms": 41.51}, "O": {"in_the_trajectory": 4.33, "from_a_head-on_collision_of_two_free_atoms": 40.84}}, "where_the_energy_is_at_the_end_eV": {"the_motion_of_all_that_left": 38.74, "the_motion_of_all_that_stayed": 4.22, "potential_energy": 4.43, "taken_up_by_friction": 2.61, "lost_by_the_total's_error": 0.0}, "some_steps": {"columns": ["fs", "the projectile's depth, Å", "its kinetic energy, eV", "its nearest atom, Å", "the slab's kinetic energy, eV", "the potential energy, eV"], "rows": [[0.8, -4.15, 50.03, "O 3.36", 0.0, -0.03], [5.0, -3.98, 49.95, "O 2.98", 0.0, 0.01], [9.2, -3.81, 49.84, "O 2.71", 0.0, 0.11], [13.4, -3.64, 49.73, "O 2.58", 0.01, 0.2], [17.6, -3.48, 49.75, "O 2.62", 0.01, 0.18], [21.8, -3.32, 49.82, "O 2.82", 0.02, 0.08], [26.0, -3.16, 49.87, "O 3.15", 0.01, 0.03], [30.2, -3.01, 49.8, "O 3.12", 0.01, 0.08], [55.9, -2.4, 46.62, "O 2.70", 0.75, 2.56], [75.1, -2.41, 38.71, "O 1.66", 3.92, 7.36], [97.0, -3.29, 38.73, "Mo 3.51", 5.38, 5.84], [125.5, -4.6, 38.75, "O 3.56", 4.89, 6.01], [165.8, null, null, null, 4.2, 5.79], [207.7, null, null, null, 4.57, 4.6]]}}, "the_hardest_collision": {"about": "The step with the greatest force on the projectile, before anything had left. Its potential energy counts from the slab at rest and the projectile far away, and is a single point in each method on r²SCAN's structures. ", "fs": 75.1, "depth_Å": -2.41, "nearest_atom": "O", "distance_Å": 1.66, "r²SCAN_force_eV_per_Å": 18.0, "the_projectile's_kinetic_energy_eV": 38.71, "potential_energy_eV": {"r²SCAN": 7.35, "r²SCAN+rVV10": 7.16, "PBEsol": 6.79, "RPBE": 7.74}, "the_methods'_spread": "0.95 eV, which is 2% of the impact's energy"}, "afterwards": {"about": "The slab was relaxed in r²SCAN to forces of 0.05 eV/Å, which can leave a few tenths of an eV of strain. The lasting energy is that of this slab, and of each atom or group that was taken out, relaxed and at rest, over the untouched slab's and the free projectile's. The other methods' are single points on r²SCAN's structures. One k-point couples the damage to its periodic images, so each method's value includes +0.17 eV, by which a shifted 2×2 mesh changes r²SCAN's on the same structures. Each atom's places are those of its periodic image that began nearest the first contact, which needn't be the one that was pushed.", "lasting_energy_eV (negative is downhill)": {"r²SCAN": 0.43, "r²SCAN+rVV10": 0.43, "PBEsol": 0.34, "RPBE": 0.36}, "methods_on_its_sign": "they agree", "starting_places_with_no_like_atom_within_1_Å": "1 O", "the_furthest_moves_of_over_1_Å": ["O from -7.64 -2.00 1.12 to -10.17 -2.00 1.15"]}, "starting_structure": {"about": "36 atoms at and beneath the first contact, relaxed in r²SCAN. All places are in Cartesian Å, with x and y from the aim, and z from the host's top. The line of flight crosses x = y = 0 at z = 3.11.", "cell": [[-9.076, 10.268, 0.0], [-6.353, -12.835, 0.0], [0.0, 0.0, 24.0]], "atoms": ["O -2.19 -2.00 1.12", "O -3.10 0.56 1.12", "O 2.35 0.57 1.12", "O 1.44 3.13 1.12", "O 3.25 -2.00 1.12", "O -1.28 -4.57 1.12", "O -4.01 3.13 1.12", "Mo -1.66 -0.38 0.00", "Mo -0.75 -2.95 0.00", "Mo -2.56 2.19 0.00", "Mo 2.88 2.19 0.00", "Mo 3.79 -0.38 0.00", "Mo 0.16 -5.51 0.00", "Mo 0.93 -0.27 -0.08", "Mo 0.03 2.29 -0.08", "Mo 1.84 -2.84 -0.08", "Mo -4.51 -0.27 -0.08", "Mo -3.60 -2.84 -0.08", "Mo -0.88 4.86 -0.08", "Mo -5.42 2.29 -0.08", "Mo -2.60 -1.62 -2.22", "Mo 1.94 0.95 -2.22", "Mo -3.51 0.95 -2.22", "Mo 2.85 -1.62 -2.22", "Mo -1.69 -4.19 -2.22", "Mo 1.03 3.51 -2.22", "Mo -0.80 0.96 -2.27", "Mo 0.11 -1.61 -2.27", "Mo -1.71 3.52 -2.27", "Mo 1.02 -4.18 -2.27", "Mo -5.34 -1.61 -2.27", "Mo 1.04 -0.36 -4.49", "Mo 0.13 2.21 -4.49", "Mo -1.69 -0.34 -4.49", "Mo -0.78 -2.90 -4.49", "Mo -2.60 2.23 -4.49"]}, "run_times": ["r²SCAN relaxation in VASP (143 atoms): 10,318 s on 32 vCPUs (AMD EPYC).", "single points of a free atom or molecule in VASP, in several spin states (r²SCAN) (1 atoms): 32 s on 16 vCPUs (AMD EPYC).", "a leg of a r²SCAN trajectory in VASP, 4 runs (144 atoms): 6,881 to 12,260 s each on 32 vCPUs (AMD EPYC, Intel Xeon).", "r²SCAN relaxation in VASP, after an impact (143 atoms): 5,132 s on 32 vCPUs (Intel Xeon).", "single points in VASP (r²SCAN, r²SCAN+rVV10, PBEsol, RPBE), 3 runs (143 to 144 atoms): 1,731 to 2,709 s each on 32 vCPUs (Intel Xeon).", "single points of a free atom or molecule in VASP, in several spin states (r²SCAN, r²SCAN+rVV10, PBEsol, RPBE) (1 atoms): 54 s on 16 vCPUs (AMD EPYC).", "single point in VASP (r²SCAN), 2 runs (143 atoms): 2,872 to 4,682 s each on 32 vCPUs (AMD EPYC, Intel Xeon).", "r²SCAN single point in VASP, with Bader's charges by critic2 (143 atoms): 1,373 s on 32 vCPUs (Intel Xeon)."]}